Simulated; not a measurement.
{"formula": "CsGaBr3", "space_group": "P2_1/c", "property": "orbital make-up of the electronic states", "method": {"name": "r²SCAN+rVV10, with Löwdin's projections of the states", "program": "our DFT code", "known_error": "In our tests on 61 crystals, our DFT code and VASP agreed within 0.05 eV on a centre and 1 point on a share nine times in ten, but another choice of orbitals often changes a share by 10 to 60% of itself, and typically moves a centre by 0.1 eV, or by 0.3 for an early metal's d and 0.7 for a metal's p."}, "notes": ["Our DFT code projects the states on free atoms' orbitals, made orthogonal by Löwdin's method, and our own script averages over energy, so counts and shares are approximate.", "A shell's centre is the mean energy of the middle 80% of its filled states, over all its element's atoms, and its marks are the means around their 10% and 90% points. Its count includes its share of the bonds, so a formally empty shell has one too.", "Energies are from the valence-band top, and states are counted down to −17 eV. A shell may have gaps between its marks, so its centre is a mean and needn't be a level. Weight in a distant band can pull a mark far out, and the centre too.", "The shares of the highest filled and the lowest empty state are means over any states that are degenerate with them. Those within 0.3 eV can differ, since a flatter band nearby can outweigh that state.", "The rest of the states lies in shells that aren't named, such as most elements' outer s, or in no orbital, as between the atoms. Most metals' empty p shells aren't projected on, so their neighbours' counts and shares take in part of that weight.", "The empty d shell of Cs isn't projected on, so the other atoms' shares take in part of that weight.", "These states are calculated without spin–orbit coupling, which would split Br 4p and Cs 5p.", "The remaining notes are on the crystal's structure and ground state.", "The gap of a halide in r²SCAN+rVV10 is typically 25 to 35% too narrow, by our tests."], "values": {"filled_shells": {"Cs 5p": {"electrons_per_atom": 6.0, "centre_eV": -7.29, "lower_mark_eV": -7.4, "upper_mark_eV": -7.2}, "Ga 4s": {"electrons_per_atom": 1.1, "centre_eV": -6.16, "lower_mark_eV": -12.8, "upper_mark_eV": -1.8}, "Ga 4p": {"electrons_per_atom": 1.7, "centre_eV": null, "lower_mark_eV": null, "upper_mark_eV": -0.8}, "Br 4p": {"electrons_per_atom": 5.4, "centre_eV": -1.91, "lower_mark_eV": -3.7, "upper_mark_eV": -1.1}}, "shares_within_0.3_eV_of_the_valence_band_top_percent": {"Br 4p": 66, "Ga 4p": 19, "Ga 4s": 11, "the rest": 3}, "shares_within_0.3_eV_of_the_conduction_band_bottom_percent": {"Ga 4s": 44, "Br 4p": 36, "Ga 4p": 8, "the rest": 13}, "shares_of_the_highest_filled_state_percent": {"Br 4p": 67, "Ga 4p": 19, "Ga 4s": 11, "the rest": 3}, "shares_of_the_lowest_empty_state_percent": {"Ga 4s": 41, "Br 4p": 34, "Ga 4p": 11, "the rest": 14}}, "structure": {"cell": {"a": 7.57, "b": 8.311, "c": 13.777, "beta": 121.57}, "sites": [["Cs", "4e", 0.2141, 0.0943, 0.2556], ["Ga", "4e", 0.0917, 0.6159, 0.0526], ["Br", "4e", 0.1439, 0.177, 0.9653], ["Br", "4e", 0.3034, 0.726, 0.9883], ["Br", "4e", 0.3085, 0.5631, 0.2524]], "relaxed_in": "r²SCAN+rVV10", "starting_structure": "a guess, made by putting other elements into another crystal's structure, and relaxing or resizing it with learned potentials"}, "ground_state": {"method": "r²SCAN+rVV10", "program": "our DFT code", "energy_above_hull_meV_per_atom": 0, "magnetic_order": "none"}, "notes_on_the_results": {"notes": ["Part of Ga 4p lies far down, among the s bands, which pull its lower mark down to −14.4 eV, and can pull its centre too, which comes out at −4.98 eV, so neither is given as a value.", "The highest energy at which Cs 5p holds most of the states is −7.19 eV, and the next band begins 0.65 eV above that."]}, "run_times": {"this_property": ["Our DFT code, r²SCAN+rVV10 single point with density of states (20 atoms, 36 k-points, 280-point k-mesh for the density of states): 1.7 min on 16 vCPUs (Intel Xeon)."]}}